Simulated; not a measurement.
{"series": "Adsorption of the fluoromethanes on hydroxylated wurtzite ZnO(10-10), with 3.0 terminal OH, 3.0 bridging OH and 3.0 H₂O per nm²", "what_changes": "the number of F", "about": "These values are gathered from the members' own records, and the series may have further members that aren't given here. A pair of members is compared in the methods that have both. The methods disagree on it if two put it in opposite orders, each by more than any stated margin, and it's otherwise too close to tell if one is within that margin. Signs are counted likewise. A percentage is null where the mean size is within the margin. Agreement between methods doesn't show that they're right.", "quantities": [{"quantity": "adsorption energy, in eV", "methods_and_checks": ["Plane-wave PAW DFT, with one adsorbate in a periodic slab's cell. A learned potential proposed the poses, r²SCAN+rVV10 relaxed the best, and the other functionals took its lowest structure, which they relaxed again on metals and left as it was elsewhere, so another form may be lower in them. Each value is for the lowest structure found in which the adsorbate stays whole, counted from the clean slab and the free adsorbate, and is negative for binding. A member that reacted in every start, or in effect in its lowest structure, is missing. Reactions weren't searched for and no barrier was calculated, so a member with no remark on a lower product may be only metastable too. Members can also differ in their cell, as each one's coverage shows, and unlike surfaces in their slab's thickness and in how fully they're ended."], "members": [{"member": "CH4", "note": "0.7 per nm²; no bond to the surface; its class is unchecked against measurements", "r²SCAN+rVV10": -0.22, "rev-vdW-DF2": -0.16, "RPBE-D3": -0.23, "HSE06-D3": -0.2, "ωB97M-V": -0.21}, {"member": "CHF3", "note": "0.7 per nm²; no bond to the surface; its class is unchecked against measurements", "r²SCAN+rVV10": -0.36, "rev-vdW-DF2": -0.25, "RPBE-D3": -0.24, "HSE06-D3": -0.25, "ωB97M-V": -0.32}, {"member": "CF4", "note": "0.7 per nm²; no bond to the surface; its class is unchecked against measurements", "r²SCAN+rVV10": -0.31, "rev-vdW-DF2": -0.2, "RPBE-D3": -0.17, "HSE06-D3": -0.19, "ωB97M-V": -0.28}], "agreement": {"margin": 0.05, "all methods": {"on_each_member's_sign": {"agree": 3, "disagree": 0}, "on_each_pair's_order": {"agree": 0, "disagree": 1, "too_close_to_tell": 2}}, "rev-vdW-DF2 against r²SCAN+rVV10": {"on_each_member's_sign": {"agree": 3, "disagree": 0}, "on_each_pair's_order": {"agree": 1, "disagree": 0, "too_close_to_tell": 2}, "mean_difference": 0.0933, "mean_absolute_difference_as_percent_of_the_mean_size": 31.5, "mean_absolute_difference_in_changes_between_members_as_percent_of_their_mean_size": 35.7}, "RPBE-D3 against r²SCAN+rVV10": {"on_each_member's_sign": {"agree": 3, "disagree": 0}, "on_each_pair's_order": {"agree": 0, "disagree": 1, "too_close_to_tell": 2}, "mean_difference": 0.0833, "mean_absolute_difference_as_percent_of_the_mean_size": 30.3, "mean_absolute_difference_in_changes_between_members_as_percent_of_their_mean_size": 107.1}, "HSE06-D3 against r²SCAN+rVV10": {"on_each_member's_sign": {"agree": 3, "disagree": 0}, "on_each_pair's_order": {"agree": 0, "disagree": 0, "too_close_to_tell": 3}, "mean_difference": 0.0833, "mean_absolute_difference_as_percent_of_the_mean_size": 28.1, "mean_absolute_difference_in_changes_between_members_as_percent_of_their_mean_size": 71.4}, "ωB97M-V against r²SCAN+rVV10": {"on_each_member's_sign": {"agree": 3, "disagree": 0}, "on_each_pair's_order": {"agree": 2, "disagree": 0, "too_close_to_tell": 1}, "mean_difference": 0.0267, "mean_absolute_difference_as_percent_of_the_mean_size": 9.0, "mean_absolute_difference_in_changes_between_members_as_percent_of_their_mean_size": 21.4}}}]}